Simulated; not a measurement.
{"series": "Ordered monolayers: R = 11-aminoundecyl; bare RuAl(110); 3.19 molecules per nm²", "what_changes": "the head", "about": "These values are gathered from the members' own records, and the series may have further members that aren't given here. A pair of members is compared in the methods that have both. The methods disagree on it if two put it in opposite orders, each by more than any stated margin, and it's otherwise too close to tell if one is within that margin. Signs are counted likewise. A percentage is null where the mean size is within the margin. Agreement between methods doesn't show that they're right.", "quantities": [{"quantity": "the energy of the equation, per molecule, in eV", "methods_and_checks": ["Plane-wave PAW DFT in VASP 6.6.1, at 0 K with no vibrations. rev-vdW-DF2 relaxed the structures, and r²SCAN+rVV10, optB88-vdW and BEEF-vdW are single points on those. These calculations missed our marks against measured monolayers, as their changes of work function are off by 69 to 87%, mostly too negative, and their energies are unchecked. A second, harder search of 55 random layers found a packing over 0.1 eV lower for 3 of them, by up to 0.3 eV (16%). It moved their changes of work function, which depend strongly on the packing, by about 0.14 eV (12%) on average, and by up to 1.6 eV."], "members": [{"member": "R–COOH → RCOO* + ½ H₂", "rev-vdW-DF2": -2.2, "r²SCAN+rVV10": -2.28, "optB88-vdW": -2.67, "BEEF-vdW": -1.74}, {"member": "R–PO(OH)₂ → RPO₃H* + ½ H₂", "rev-vdW-DF2": -2.92, "r²SCAN+rVV10": -3.03, "optB88-vdW": -3.45, "BEEF-vdW": -2.32}, {"member": "R–SH → RS* + ½ H₂", "rev-vdW-DF2": -3.06, "r²SCAN+rVV10": -3.19, "optB88-vdW": -3.35, "BEEF-vdW": -2.45}], "agreement": {"margin": 0.1, "all methods": {"on_each_member's_sign": {"agree": 3, "disagree": 0}, "on_each_pair's_order": {"agree": 2, "disagree": 0, "too_close_to_tell": 1}}, "r²SCAN+rVV10 against rev-vdW-DF2": {"on_each_member's_sign": {"agree": 3, "disagree": 0}, "on_each_pair's_order": {"agree": 3, "disagree": 0}, "mean_difference": -0.107, "mean_absolute_difference_as_percent_of_the_mean_size": 3.9, "mean_absolute_difference_in_changes_between_members_as_percent_of_their_mean_size": 5.8}, "optB88-vdW against rev-vdW-DF2": {"on_each_member's_sign": {"agree": 3, "disagree": 0}, "on_each_pair's_order": {"agree": 2, "disagree": 0, "too_close_to_tell": 1}, "mean_difference": -0.43, "mean_absolute_difference_as_percent_of_the_mean_size": 15.8, "mean_absolute_difference_in_changes_between_members_as_percent_of_their_mean_size": 27.9}, "BEEF-vdW against rev-vdW-DF2": {"on_each_member's_sign": {"agree": 3, "disagree": 0}, "on_each_pair's_order": {"agree": 3, "disagree": 0}, "mean_difference": 0.557, "mean_absolute_difference_as_percent_of_the_mean_size": 20.4, "mean_absolute_difference_in_changes_between_members_as_percent_of_their_mean_size": 17.4}}}, {"quantity": "the change of work function, in eV", "methods_and_checks": ["Plane-wave PAW DFT in VASP 6.6.1, at 0 K with no vibrations. rev-vdW-DF2 relaxed the structures, and r²SCAN+rVV10, optB88-vdW and BEEF-vdW are single points on those. These calculations missed our marks against measured monolayers, as their changes of work function are off by 69 to 87%, mostly too negative, and their energies are unchecked. A second, harder search of 55 random layers found a packing over 0.1 eV lower for 3 of them, by up to 0.3 eV (16%). It moved their changes of work function, which depend strongly on the packing, by about 0.14 eV (12%) on average, and by up to 1.6 eV."], "members": [{"member": "R–COOH → RCOO* + ½ H₂", "rev-vdW-DF2": -1.85, "r²SCAN+rVV10": -1.88, "optB88-vdW": -1.81, "BEEF-vdW": -1.71}, {"member": "R–PO(OH)₂ → RPO₃H* + ½ H₂", "rev-vdW-DF2": -1.75, "r²SCAN+rVV10": -1.76, "optB88-vdW": -1.72, "BEEF-vdW": -1.63}, {"member": "R–SH → RS* + ½ H₂", "rev-vdW-DF2": -1.0, "r²SCAN+rVV10": -1.02, "optB88-vdW": -0.97, "BEEF-vdW": -0.9}], "agreement": {"margin": 0.3, "all methods": {"on_each_member's_sign": {"agree": 3, "disagree": 0}, "on_each_pair's_order": {"agree": 2, "disagree": 0, "too_close_to_tell": 1}}, "r²SCAN+rVV10 against rev-vdW-DF2": {"on_each_member's_sign": {"agree": 3, "disagree": 0}, "on_each_pair's_order": {"agree": 2, "disagree": 0, "too_close_to_tell": 1}, "mean_difference": -0.02, "mean_absolute_difference_as_percent_of_the_mean_size": 1.3, "mean_absolute_difference_in_changes_between_members_as_percent_of_their_mean_size": 2.4}, "optB88-vdW against rev-vdW-DF2": {"on_each_member's_sign": {"agree": 3, "disagree": 0}, "on_each_pair's_order": {"agree": 2, "disagree": 0, "too_close_to_tell": 1}, "mean_difference": 0.0333, "mean_absolute_difference_as_percent_of_the_mean_size": 2.2, "mean_absolute_difference_in_changes_between_members_as_percent_of_their_mean_size": 1.2}, "BEEF-vdW against rev-vdW-DF2": {"on_each_member's_sign": {"agree": 3, "disagree": 0}, "on_each_pair's_order": {"agree": 2, "disagree": 0, "too_close_to_tell": 1}, "mean_difference": 0.12, "mean_absolute_difference_as_percent_of_the_mean_size": 7.8, "mean_absolute_difference_in_changes_between_members_as_percent_of_their_mean_size": 4.7}}}]}